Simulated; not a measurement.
{"series": "Selective deposition: MoCl₅ [molybdenum pentachloride] on a layer of each inhibitor on bare Mo(110)", "what_changes": "the inhibitor", "about": "These values are gathered from the members' own records, and the series may have further members that aren't given here. A pair of members is compared in the methods that have both. The methods disagree on it if two put it in opposite orders, each by more than any stated margin, and it's otherwise too close to tell if one is within that margin. Signs are counted likewise. A percentage is null where the mean size is within the margin. Agreement between methods doesn't show that they're right.", "quantities": [{"quantity": "the whole precursor's adsorption energy on the full layer, in eV", "methods_and_checks": ["Plane-wave PAW DFT on slabs in the DFT code. Learned potentials proposed the structures, r²SCAN+rVV10 converged them, and any other method is a single point on those. Energies have no zero-point terms. Each member has the fastest of its searched reactions, by transition-state theory at 250 °C and 10 Pa, so the sort can change along the series. A product can fall back until its by-product leaves, or until a further step uses it up, which is assumed to take a second. An H atom that splits off an arriving molecule on a metal is assumed not to return. The layer is one packing in a small periodic cell, on an ideal slab, and a missing molecule repeats in every cell. A real layer has a range of gaps, and boundaries and dirt, and can spread aside to make room. A co-reactant can also change it, as by hydrolysing a silane's remaining ligands. So these numbers don't say whether a real film grows. No barrier in a layer has been checked against a measurement. Forty cases on layers were searched again, from another seed and with twice the effort. In r²SCAN+rVV10, 76 bound states moved by 0.06 eV on average (5% of the binding), and three were lower by 0.2 to 0.9 eV. 126 reactions' tops moved by 0.15 eV (13% of their mean distance from the gas's level): 12 were lower by 0.2 to 1.3 eV, and 14 higher by 0.2 to 1.0. So the fastest rate at 250 °C moved over a hundredfold on 17 of 75 faces. Both searches share their potentials and their rules for sites, and can miss the same path. These are calculated steps on ideal slabs, and no forecast of whether or where a film grows, even where the methods agree. A rule that we built on such steps called 22 of 50 published cases of selective deposition rightly (44%), where always saying “no selectivity” gets 25."], "members": [{"member": "AcOH [acetic acid]", "r²SCAN+rVV10": -2.48, "rev-vdW-DF2": -1.78, "optB88-vdW": -2.01}, {"member": "BuCCH [1-hexyne]", "note": "It's held by a transfer of charge, with no bond, and so this depends on its coverage.", "r²SCAN+rVV10": -1.12, "rev-vdW-DF2": -0.92, "optB88-vdW": -1.15}, {"member": "BuCN [pentanenitrile]", "r²SCAN+rVV10": -2.62, "rev-vdW-DF2": -1.9, "optB88-vdW": -2.08}, {"member": "BuNH₂ [butylamine]", "note": "It binds more strongly beyond a barrier to its entry. It's held by a transfer of charge, with no bond, and so this depends on its coverage.", "r²SCAN+rVV10": -1.67, "rev-vdW-DF2": -1.32, "optB88-vdW": -1.56}, {"member": "BuPO₃H₂ [butylphosphonic acid]", "note": "It's held by a transfer of charge, with no bond, and so this depends on its coverage.", "r²SCAN+rVV10": -1.65, "rev-vdW-DF2": -1.32, "optB88-vdW": -1.53}, {"member": "BuSH [butanethiol]", "note": "It binds more strongly beyond a barrier to its entry. It's held by a transfer of charge, with no bond, and so this depends on its coverage.", "r²SCAN+rVV10": -1.75, "rev-vdW-DF2": -1.33, "optB88-vdW": -1.53}, {"member": "CF₃COOH [trifluoroacetic acid]", "r²SCAN+rVV10": -0.72, "optB88-vdW": -0.83}, {"member": "CF₃C₂H₄SH [3,3,3-trifluoropropanethiol]", "r²SCAN+rVV10": -0.51, "rev-vdW-DF2": -0.38, "optB88-vdW": -0.57}, {"member": "C₆H₆ [benzene]", "note": "It's held by a transfer of charge, with no bond, and so this depends on its coverage.", "r²SCAN+rVV10": -1.92, "rev-vdW-DF2": -1.45, "optB88-vdW": -1.67}, {"member": "EtI [iodoethane]", "r²SCAN+rVV10": -4.15, "rev-vdW-DF2": -3.84, "optB88-vdW": -3.98}, {"member": "EtOH [ethanol]", "note": "It's held by a transfer of charge, with no bond, and so this depends on its coverage.", "r²SCAN+rVV10": -2.65, "rev-vdW-DF2": -2.12, "optB88-vdW": -2.4}, {"member": "EtSH [ethanethiol]", "note": "It's held by a transfer of charge, with no bond, and so this depends on its coverage.", "r²SCAN+rVV10": -2.6, "rev-vdW-DF2": -2.09, "optB88-vdW": -2.36}, {"member": "Et₂S [diethyl sulfide]", "r²SCAN+rVV10": -4.88, "rev-vdW-DF2": -4.31, "optB88-vdW": -4.32}, {"member": "Et₂S₂ [diethyl disulfide]", "note": "It's held by a transfer of charge, with no bond, and so this depends on its coverage.", "r²SCAN+rVV10": -2.47, "rev-vdW-DF2": -1.97, "optB88-vdW": -2.26}, {"member": "FC₆H₄NH₂ [4-fluoroaniline]", "note": "It's held by a transfer of charge, with no bond, and so this depends on its coverage.", "r²SCAN+rVV10": -2.01, "rev-vdW-DF2": -1.51, "optB88-vdW": -1.76}, {"member": "HBpin [pinacolborane]", "note": "It's held by a transfer of charge, with no bond, and so this depends on its coverage.", "r²SCAN+rVV10": -2.3, "rev-vdW-DF2": -1.84, "optB88-vdW": -2.12}, {"member": "HCOOH [formic acid]", "note": "It's held by a transfer of charge, with no bond, and so this depends on its coverage.", "r²SCAN+rVV10": -1.79, "rev-vdW-DF2": -1.4, "optB88-vdW": -1.62}, {"member": "HexSH [hexanethiol]", "note": "It's held by a transfer of charge, with no bond, and so this depends on its coverage.", "r²SCAN+rVV10": -1.46, "rev-vdW-DF2": -1.15, "optB88-vdW": -1.34}, {"member": "Hhfac [hexafluoroacetylacetone (enol)]", "r²SCAN+rVV10": -0.62, "rev-vdW-DF2": -0.42, "optB88-vdW": -0.62}, {"member": "Hthd [2,2,6,6-tetramethyl-3,5-heptanedione (enol)]", "r²SCAN+rVV10": -6.24, "rev-vdW-DF2": -5.67, "optB88-vdW": -5.62}, {"member": "IMe [1,3-dimethylimidazol-2-ylidene]", "r²SCAN+rVV10": -3.51, "rev-vdW-DF2": -2.76, "optB88-vdW": -3.02}, {"member": "IiPr [1,3-diisopropylimidazol-2-ylidene]", "note": "It's held by a transfer of charge, with no bond, and so this depends on its coverage.", "r²SCAN+rVV10": -2.66, "rev-vdW-DF2": -2.16, "optB88-vdW": -2.43}, {"member": "MeSO₃H [methanesulfonic acid]", "note": "It's held by a transfer of charge, with no bond, and so this depends on its coverage.", "r²SCAN+rVV10": -2.03, "rev-vdW-DF2": -1.66, "optB88-vdW": -1.88}, {"member": "NMe₃ [trimethylamine]", "r²SCAN+rVV10": -4.48, "rev-vdW-DF2": -3.99, "optB88-vdW": -3.92}, {"member": "OctSH [1-octanethiol]", "note": "It's held by a transfer of charge, with no bond, and so this depends on its coverage.", "r²SCAN+rVV10": -1.28, "rev-vdW-DF2": -1.01, "optB88-vdW": -1.2}, {"member": "PhCOOH [benzoic acid]", "r²SCAN+rVV10": -2.46, "rev-vdW-DF2": -1.95, "optB88-vdW": -2.14}, {"member": "PhNMe₂ [N,N-dimethylaniline]", "r²SCAN+rVV10": -3.25, "rev-vdW-DF2": -2.36, "optB88-vdW": -2.56}, {"member": "PhPO₃H₂ [phenylphosphonic acid]", "note": "It's held by a transfer of charge, with no bond, and so this depends on its coverage.", "r²SCAN+rVV10": -2.85, "rev-vdW-DF2": -2.3, "optB88-vdW": -2.57}, {"member": "PhSH [benzenethiol]", "r²SCAN+rVV10": -2.33, "rev-vdW-DF2": -1.87, "optB88-vdW": -2.08}, {"member": "Si(nBu)(OH)₃ [butyltrihydroxysilane]", "note": "It's held by a transfer of charge, with no bond, and so this depends on its coverage.", "r²SCAN+rVV10": -1.73, "rev-vdW-DF2": -1.39, "optB88-vdW": -1.65}, {"member": "Si(nPr)(OMe)₃ [trimethoxy(propyl)silane]", "note": "It's held by a transfer of charge, with no bond, and so this depends on its coverage.", "r²SCAN+rVV10": -2.21, "rev-vdW-DF2": -1.77, "optB88-vdW": -2.07}, {"member": "SiMe(NMe₂)₃ [tris(dimethylamino)(methyl)silane]", "note": "It's held by a transfer of charge, with no bond, and so this depends on its coverage.", "r²SCAN+rVV10": -2.36, "rev-vdW-DF2": -1.85, "optB88-vdW": -2.11}, {"member": "SiMe₂(C₂H₄CF₃)(NMe₂) [(dimethylamino)dimethyl(3,3,3-trifluoropropyl)silane]", "note": "It's held by a transfer of charge, with no bond, and so this depends on its coverage.", "r²SCAN+rVV10": -2.24, "rev-vdW-DF2": -1.67, "optB88-vdW": -2.0}, {"member": "SiMe₂(NMe₂)₂ [bis(dimethylamino)dimethylsilane]", "note": "It's held by a transfer of charge, with no bond, and so this depends on its coverage.", "r²SCAN+rVV10": -2.78, "rev-vdW-DF2": -2.24, "optB88-vdW": -2.51}, {"member": "SiMe₂(nBu)(NMe₂) [butyl(dimethylamino)dimethylsilane]", "note": "It's held by a transfer of charge, with no bond, and so this depends on its coverage.", "r²SCAN+rVV10": -2.58, "rev-vdW-DF2": -2.06, "optB88-vdW": -2.3}, {"member": "SiMe₂(nOct)(NMe₂) [(dimethylamino)dimethyl(octyl)silane]", "note": "It's held by a transfer of charge, with no bond, and so this depends on its coverage.", "r²SCAN+rVV10": -2.42, "rev-vdW-DF2": -2.0, "optB88-vdW": -2.34}, {"member": "SiMe₂(tBu)(NMe₂) [(tert-butyl)(dimethylamino)dimethylsilane]", "r²SCAN+rVV10": -3.67, "rev-vdW-DF2": -2.74, "optB88-vdW": -3.08}, {"member": "SiPh(OMe)₃ [trimethoxy(phenyl)silane]", "r²SCAN+rVV10": -4.23, "rev-vdW-DF2": -3.35, "optB88-vdW": -3.61}, {"member": "aniline", "note": "It's held by a transfer of charge, with no bond, and so this depends on its coverage.", "r²SCAN+rVV10": -2.32, "rev-vdW-DF2": -1.84, "optB88-vdW": -2.09}, {"member": "benzaldehyde", "r²SCAN+rVV10": -3.01, "rev-vdW-DF2": -2.28, "optB88-vdW": -2.43}, {"member": "benzotriazole", "r²SCAN+rVV10": -3.9, "rev-vdW-DF2": -3.14, "optB88-vdW": -3.28}, {"member": "butanal", "note": "It binds more strongly beyond a barrier to its entry. It's held by a transfer of charge, with no bond, and so this depends on its coverage.", "r²SCAN+rVV10": -1.69, "rev-vdW-DF2": -1.33, "optB88-vdW": -1.57}, {"member": "ethanedithiol [1,2-ethanedithiol]", "note": "No sound bound state of the whole precursor was found, but a pose reacted as DFT relaxed it."}, {"member": "hexyne [3-hexyne]", "note": "It's held by a transfer of charge, with no bond, and so this depends on its coverage.", "r²SCAN+rVV10": -1.66, "rev-vdW-DF2": -1.29, "optB88-vdW": -1.53}, {"member": "iPrOH [isopropanol]", "r²SCAN+rVV10": -4.96, "rev-vdW-DF2": -4.37, "optB88-vdW": -4.27}, {"member": "imidazole", "note": "It's held by a transfer of charge, with no bond, and so this depends on its coverage.", "r²SCAN+rVV10": -3.98, "rev-vdW-DF2": -3.24, "optB88-vdW": -3.6}, {"member": "nPrCOOH [butanoic acid]", "note": "It's held by a transfer of charge, with no bond, and so this depends on its coverage.", "r²SCAN+rVV10": -1.31, "rev-vdW-DF2": -1.0, "optB88-vdW": -1.27}, {"member": "phenol", "note": "It's held by a transfer of charge, with no bond, and so this depends on its coverage.", "r²SCAN+rVV10": -1.66, "rev-vdW-DF2": -1.24, "optB88-vdW": -1.43}, {"member": "pyridine", "note": "It's held by a transfer of charge, with no bond, and so this depends on its coverage.", "r²SCAN+rVV10": -2.51, "optB88-vdW": -2.28}, {"member": "pyrrole", "note": "It's held by a transfer of charge, with no bond, and so this depends on its coverage.", "r²SCAN+rVV10": -2.31, "rev-vdW-DF2": -1.85, "optB88-vdW": -2.09}, {"member": "tBuCOOH [pivalic acid]", "note": "It's held by a transfer of charge, with no bond, and so this depends on its coverage.", "r²SCAN+rVV10": -1.14, "rev-vdW-DF2": -0.81, "optB88-vdW": -1.0}, {"member": "thiophene", "r²SCAN+rVV10": -2.58, "rev-vdW-DF2": -2.07, "optB88-vdW": -2.24}, {"member": "toluidine [p-toluidine]", "note": "It's held by a transfer of charge, with no bond, and so this depends on its coverage.", "r²SCAN+rVV10": -3.11, "rev-vdW-DF2": -2.57, "optB88-vdW": -2.83}, {"member": "triazole [1,2,4-triazole]", "r²SCAN+rVV10": -2.83, "rev-vdW-DF2": -2.11, "optB88-vdW": -2.24}]}, {"quantity": "the energy of the fastest reaction's top on the full layer, from the reactants, in eV"}, {"quantity": "the whole precursor's adsorption energy on the layer with one molecule missing, in eV", "methods_and_checks": ["Plane-wave PAW DFT on slabs in the DFT code. Learned potentials proposed the structures, r²SCAN+rVV10 converged them, and any other method is a single point on those. Energies have no zero-point terms. Each member has the fastest of its searched reactions, by transition-state theory at 250 °C and 10 Pa, so the sort can change along the series. A product can fall back until its by-product leaves, or until a further step uses it up, which is assumed to take a second. An H atom that splits off an arriving molecule on a metal is assumed not to return. The layer is one packing in a small periodic cell, on an ideal slab, and a missing molecule repeats in every cell. A real layer has a range of gaps, and boundaries and dirt, and can spread aside to make room. A co-reactant can also change it, as by hydrolysing a silane's remaining ligands. So these numbers don't say whether a real film grows. No barrier in a layer has been checked against a measurement. Forty cases on layers were searched again, from another seed and with twice the effort. In r²SCAN+rVV10, 76 bound states moved by 0.06 eV on average (5% of the binding), and three were lower by 0.2 to 0.9 eV. 126 reactions' tops moved by 0.15 eV (13% of their mean distance from the gas's level): 12 were lower by 0.2 to 1.3 eV, and 14 higher by 0.2 to 1.0. So the fastest rate at 250 °C moved over a hundredfold on 17 of 75 faces. Both searches share their potentials and their rules for sites, and can miss the same path. These are calculated steps on ideal slabs, and no forecast of whether or where a film grows, even where the methods agree. A rule that we built on such steps called 22 of 50 published cases of selective deposition rightly (44%), where always saying “no selectivity” gets 25."], "members": [{"member": "AcOH [acetic acid]", "r²SCAN+rVV10": -4.06, "rev-vdW-DF2": -3.1, "optB88-vdW": -3.27}, {"member": "BuCCH [1-hexyne]", "note": "It binds more strongly beyond a barrier to its entry. It's held by a transfer of charge, with no bond, and so this depends on its coverage.", "r²SCAN+rVV10": -1.4, "rev-vdW-DF2": -1.06, "optB88-vdW": -1.35}, {"member": "BuCHCH₂ [1-hexene]", "r²SCAN+rVV10": -6.43, "rev-vdW-DF2": -5.98, "optB88-vdW": -6.0}, {"member": "BuCN [pentanenitrile]", "r²SCAN+rVV10": -6.13, "rev-vdW-DF2": -5.54, "optB88-vdW": -5.46}, {"member": "BuNH₂ [butylamine]", "note": "It binds more strongly beyond a barrier to its entry. It's held by a transfer of charge, with no bond, and so this depends on its coverage.", "r²SCAN+rVV10": -1.99, "rev-vdW-DF2": -1.58, "optB88-vdW": -1.83}, {"member": "BuPO₃H₂ [butylphosphonic acid]", "note": "It's held by a transfer of charge, with no bond, and so this depends on its coverage.", "r²SCAN+rVV10": -2.31, "rev-vdW-DF2": -1.84, "optB88-vdW": -2.13}, {"member": "BuSH [butanethiol]", "note": "It binds more strongly beyond a barrier to its entry. It's held by a transfer of charge, with no bond, and so this depends on its coverage.", "r²SCAN+rVV10": -2.23, "rev-vdW-DF2": -1.7, "optB88-vdW": -1.92}, {"member": "CF₃COOH [trifluoroacetic acid]", "r²SCAN+rVV10": -2.51, "rev-vdW-DF2": -1.78, "optB88-vdW": -1.78}, {"member": "C₆H₆ [benzene]", "r²SCAN+rVV10": -6.58, "rev-vdW-DF2": -6.01, "optB88-vdW": -5.97}, {"member": "EtI [iodoethane]", "r²SCAN+rVV10": -5.13, "rev-vdW-DF2": -4.65, "optB88-vdW": -4.62}, {"member": "EtOH [ethanol]", "r²SCAN+rVV10": -5.56, "rev-vdW-DF2": -4.86, "optB88-vdW": -4.8}, {"member": "EtSH [ethanethiol]", "r²SCAN+rVV10": -3.95, "rev-vdW-DF2": -3.38, "optB88-vdW": -3.45}, {"member": "Et₂S [diethyl sulfide]", "r²SCAN+rVV10": -6.62, "rev-vdW-DF2": -6.08, "optB88-vdW": -6.17}, {"member": "Et₂S₂ [diethyl disulfide]", "r²SCAN+rVV10": -6.76, "rev-vdW-DF2": -6.14, "optB88-vdW": -6.11}, {"member": "FC₆H₄NH₂ [4-fluoroaniline]", "r²SCAN+rVV10": -5.32, "rev-vdW-DF2": -4.75, "optB88-vdW": -4.62}, {"member": "HBpin [pinacolborane]", "r²SCAN+rVV10": -7.4, "rev-vdW-DF2": -6.84, "optB88-vdW": -6.88}, {"member": "HCOOH [formic acid]", "r²SCAN+rVV10": -2.79, "rev-vdW-DF2": -2.1, "optB88-vdW": -2.27}, {"member": "HexSH [hexanethiol]", "note": "It binds more strongly beyond a barrier to its entry. It's held by a transfer of charge, with no bond, and so this depends on its coverage.", "r²SCAN+rVV10": -1.8, "rev-vdW-DF2": -1.43, "optB88-vdW": -1.67}, {"member": "Hhfac [hexafluoroacetylacetone (enol)]", "note": "No sound bound state of the whole precursor was found, but a pose reacted as DFT relaxed it."}, {"member": "Hthd [2,2,6,6-tetramethyl-3,5-heptanedione (enol)]", "r²SCAN+rVV10": -7.27, "rev-vdW-DF2": -6.73, "optB88-vdW": -6.72}, {"member": "IMe [1,3-dimethylimidazol-2-ylidene]", "r²SCAN+rVV10": -5.79, "rev-vdW-DF2": -5.27, "optB88-vdW": -5.15}, {"member": "MeSO₃H [methanesulfonic acid]", "note": "It's held by a transfer of charge, with no bond, and so this depends on its coverage.", "r²SCAN+rVV10": -2.9, "rev-vdW-DF2": -2.42, "optB88-vdW": -2.69}, {"member": "NMe₃ [trimethylamine]", "r²SCAN+rVV10": -5.85, "rev-vdW-DF2": -5.29, "optB88-vdW": -5.35}, {"member": "OctSH [1-octanethiol]", "note": "It binds more strongly beyond a barrier to its entry. It's held by a transfer of charge, with no bond, and so this depends on its coverage.", "r²SCAN+rVV10": -1.57, "rev-vdW-DF2": -1.22, "optB88-vdW": -1.44}, {"member": "PhCOOH [benzoic acid]", "r²SCAN+rVV10": -6.78, "rev-vdW-DF2": -6.2, "optB88-vdW": -6.1}, {"member": "PhNMe₂ [N,N-dimethylaniline]", "r²SCAN+rVV10": -6.77, "rev-vdW-DF2": -6.14, "optB88-vdW": -6.14}, {"member": "PhPO₃H₂ [phenylphosphonic acid]", "r²SCAN+rVV10": -7.26, "rev-vdW-DF2": -6.62, "optB88-vdW": -6.58}, {"member": "PhSH [benzenethiol]", "r²SCAN+rVV10": -7.04, "rev-vdW-DF2": -6.48, "optB88-vdW": -6.41}, {"member": "Si(nBu)(OH)₃ [butyltrihydroxysilane]", "note": "It's held by a transfer of charge, with no bond, and so this depends on its coverage.", "r²SCAN+rVV10": -2.05, "rev-vdW-DF2": -1.48, "optB88-vdW": -1.74}, {"member": "Si(nPr)(OMe)₃ [trimethoxy(propyl)silane]", "r²SCAN+rVV10": -7.05, "rev-vdW-DF2": -6.55, "optB88-vdW": -6.53}, {"member": "SiMe(NMe₂)₃ [tris(dimethylamino)(methyl)silane]", "r²SCAN+rVV10": -7.22, "rev-vdW-DF2": -6.71, "optB88-vdW": -6.67}, {"member": "SiMe₂(C₂H₄CF₃)(NMe₂) [(dimethylamino)dimethyl(3,3,3-trifluoropropyl)silane]", "r²SCAN+rVV10": -6.88, "rev-vdW-DF2": -6.33, "optB88-vdW": -6.33}, {"member": "SiMe₂(NMe₂)₂ [bis(dimethylamino)dimethylsilane]", "r²SCAN+rVV10": -6.86, "rev-vdW-DF2": -6.37, "optB88-vdW": -6.38}, {"member": "SiMe₂(nBu)(NMe₂) [butyl(dimethylamino)dimethylsilane]", "r²SCAN+rVV10": -6.77, "optB88-vdW": -6.22}, {"member": "SiMe₂(nOct)(NMe₂) [(dimethylamino)dimethyl(octyl)silane]", "r²SCAN+rVV10": -6.89, "rev-vdW-DF2": -6.35, "optB88-vdW": -6.38}, {"member": "SiMe₂(tBu)(NMe₂) [(tert-butyl)(dimethylamino)dimethylsilane]", "r²SCAN+rVV10": -7.26, "rev-vdW-DF2": -6.74, "optB88-vdW": -6.74}, {"member": "SiPh(OMe)₃ [trimethoxy(phenyl)silane]", "note": "It's held by a transfer of charge, with no bond, and so this depends on its coverage. ", "r²SCAN+rVV10": -1.32, "rev-vdW-DF2": -1.0, "optB88-vdW": -1.2}, {"member": "aniline", "r²SCAN+rVV10": -6.45, "rev-vdW-DF2": -5.9, "optB88-vdW": -5.85}, {"member": "benzaldehyde", "note": "No sound bound state of the whole precursor was found, but a pose reacted as DFT relaxed it."}, {"member": "benzotriazole", "note": "No sound bound state of the whole precursor was found, but a pose reacted as DFT relaxed it."}, {"member": "butanal", "note": "It's held by a transfer of charge, with no bond, and so this depends on its coverage.", "r²SCAN+rVV10": -1.83, "rev-vdW-DF2": -1.4, "optB88-vdW": -1.67}, {"member": "ethanedithiol [1,2-ethanedithiol]", "r²SCAN+rVV10": -5.84, "rev-vdW-DF2": -5.27, "optB88-vdW": -5.12}, {"member": "hexyne [3-hexyne]", "r²SCAN+rVV10": -5.07, "rev-vdW-DF2": -4.49, "optB88-vdW": -4.46}, {"member": "iPrOH [isopropanol]", "r²SCAN+rVV10": -5.46, "rev-vdW-DF2": -4.98, "optB88-vdW": -4.92}, {"member": "imidazole", "note": "It's held by a transfer of charge, with no bond, and so this depends on its coverage.", "r²SCAN+rVV10": -4.36, "rev-vdW-DF2": -3.49, "optB88-vdW": -3.79}, {"member": "nPrCOOH [butanoic acid]", "note": "No sound bound state of the whole precursor was found, but a pose reacted as DFT relaxed it."}, {"member": "phenol", "r²SCAN+rVV10": -6.32, "rev-vdW-DF2": -5.74, "optB88-vdW": -5.66}, {"member": "pyridine", "note": "It's held by a transfer of charge, with no bond, and so this depends on its coverage.", "r²SCAN+rVV10": -2.58, "rev-vdW-DF2": -1.99, "optB88-vdW": -2.3}, {"member": "pyrrole", "r²SCAN+rVV10": -3.67, "rev-vdW-DF2": -2.95, "optB88-vdW": -3.08}, {"member": "tBuCOOH [pivalic acid]", "note": "No sound bound state of the whole precursor was found, but a pose reacted as DFT relaxed it."}, {"member": "thiophene", "r²SCAN+rVV10": -4.36, "rev-vdW-DF2": -3.54, "optB88-vdW": -3.68}, {"member": "toluidine [p-toluidine]", "r²SCAN+rVV10": -5.73, "rev-vdW-DF2": -5.12, "optB88-vdW": -5.16}, {"member": "triazole [1,2,4-triazole]", "r²SCAN+rVV10": -7.21, "rev-vdW-DF2": -6.56, "optB88-vdW": -6.5}]}, {"quantity": "the energy of the fastest reaction's top on the layer with one molecule missing, from the reactants, in eV"}]}